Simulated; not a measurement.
{"formula": "Mn2Al9", "space_group": "P2_1/c", "property": "Bader charges", "method": {"name": "r²SCAN, with Bader's analysis of the density", "program": "our DFT code", "known_error": "In our tests on over 100 crystals, our DFT code's and VASP's mean charges of an element differed by 0.01 e in the median, and by about 0.3 e at most, in perchlorates, where our DFT code's match a calculation with all the electrons."}, "notes": ["Sites are numbered by element in the order of the structure's list, and are given only where an element's atoms differ by 0.05 e or more.", "A Bader charge is not an oxidation state: in a salt it's usually smaller, and in an alloy it also counts how the atoms share the space.", "Our own script averages the atoms' charges, and gives any maximum of the density on a bond between two like atoms of a non-metal or metalloid to those atoms.", "Electrons between the atoms, as in an electride, count as an atom's unless the density has a maximum there.", "The remaining notes are on the crystal's structure and ground state.", "r²SCAN can give a metal moments that are too large, or that the real one lacks, and can choose the wrong order."], "caution": "The crystal's structure or ground state is in some doubt; see the notes after the results.", "values": {"mean_charges_e": {"Mn": -3.04, "Al": 0.67}, "charges_of_unlike_sites_e": {"Al1": 1.08, "Al2": 0.59, "Al3": 0.64, "Al4": 0.5, "Al5": 0.77}, "mean_basin_volumes_Å3": {"Mn": 25.7, "Al": 13.1}}, "structure": {"cell": {"a": 6.347, "b": 6.541, "c": 8.338, "beta": 101.89}, "sites": [["Mn", "4e", 0.2881, 0.1106, 0.8746], ["Al", "2a", 0, 0, 0], ["Al", "4e", 0.0662, 0.6977, 0.2227], ["Al", "4e", 0.2145, 0.1123, 0.5633], ["Al", "4e", 0.3626, 0.7459, 0.4909], ["Al", "4e", 0.3925, 0.0568, 0.2327]], "relaxed_in": "r²SCAN", "starting_structure": "a guess, made by putting other elements into another crystal's structure, and relaxing or resizing it with learned potentials"}, "ground_state": {"method": "r²SCAN", "program": "our DFT code", "energy_above_hull_meV_per_atom": 97, "magnetic_order": "antiferromagnetic"}, "notes_on_the_results": {"notes": ["The remaining notes are on the crystal's structure and ground state.", "The crystal's relaxation moved far from the starting structure."]}, "run_times": {"this_property": ["Our DFT code, r²SCAN single point with Bader charges (22 atoms, 280 k-points, spin-polarised): 2.5 min on 16 vCPUs (AMD EPYC)."]}}